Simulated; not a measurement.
{"film": "amorphous In–Sn oxide (In:Sn = 9:1)", "defect": "an oxygen vacancy", "series": "Oxygen vacancies in amorphous In–Sn oxide (In:Sn = 9:1), from site to site", "method": "Plane-wave PAW DFT in our DFT code, at the one k-point (¼, ¼, ¼) and at the film's own fixed lattice. r²SCAN found the structures, with the middle of a smooth cutoff at 330 eV in the searches and then at 540 eV. HSE06, DD-PBE0 and HISS are single points at those structures, at 510 eV. DD-PBE0 has 1/ε∞ = 0.242 of exact exchange, by the film's calculated ε∞, and HISS is a double range-separated hybrid. An even number of electrons was relaxed without spin, and then tested for a lower magnetic state in r²SCAN, but in the hybrids only at saddles with a narrow gap. \"HSE06, relaxed\" is no single point, but has each structure converged again in HSE06. At each charge DFT relaxed starting structures about the site, and for a full shell that stayed there a learned potential proposed more. The lowest form at the site was taken, which needn't be the lowest in the cell. Where hops were searched, it then settled, step by step, into any lower minimum that it reaches with its electrons kept, either over less than 0.2 eV or, if that minimum is no hop away, by a way no higher than its lowest hop. Values are for the settled form unless they say otherwise. A vacancy lies at that O site of the perfect film which is left over when all O are matched to those by the least movement, so it can move while trapped electrons stay on some of the same metals. An ionised one often settles at another site, and its main level then includes that move. Annealing, which wasn't done, would let an ionised one find lower sites and the glass close up further about it, and so raise its levels. Where no other start held two electrons, some moved metals or an O by 1 to 3 Å to make room for them, and how fast such a form arises is unknown. A hop moves an O or H by over 1.5 Å to another site, or changes what an H is bonded to. It keeps any trapped electrons at every minimum and saddle on its way, and in r²SCAN has a barrier back of at least 0.15 eV. Its barrier is r²SCAN's highest saddle over the start, with no zero-point energy or correction for images. Where it has several, those within 0.1 eV of that one were tested too, and some lower ones, as where its prefactor is large. Its rate adds the waiting time over any of them that lengthens the wait by a quarter or more in some method. An untested one may still be the slowest. A rate is along that one way, and counts no time in any minimum but the start. A hop's end may fall further. A single hop may be undone, so these aren't the activation energies of diffusion. Climbing-image nudged elastic bands (NEBs) ran towards the likeliest neighbouring minima. A saddle was sought at each hump, and any that converged was relaxed down both sides, until saddles, or NEBs with no hump, joined the two ends, or a few rounds had run. The lowest hops found are given, with each sort of end in turn. Rates are from harmonic transition-state theory with quantum modes and no thermal expansion, times Skodje and Truhlar's tunnelling factor for a parabolic barrier. A prefactor is one saddle's rate divided by exp(−barrier/kT), so it includes the zero-point energy, which the barrier leaves out. Every method's rate has r²SCAN's prefactor, in which any other mode within 15 cm⁻¹ of zero counts as 15. The modes are the whole cell's, at the lower cutoff. Structures and charges are r²SCAN's. A metal counts as bonded to O and to H within 2.65 and 2.45 Å for In and 2.6 and 2.35 Å for Sn. A bond to O is broken or made if it passes that by 0.15 Å on both sides. Coordinates are in Å from the O, the vacant site, the H or the middle of two H.", "film's_making": "The film is modelled by 6 cubic and periodic cells of 153 atoms, with no surface and no hydrogen of their own. They're fully oxidised (In at +3, Sn at +4), so no cation dopes them, and they have no carriers. A learned potential cooled each from a melt, at 30 K/ps from 1,900 to 700 K, at no pressure. Its cations began mixed at random, and cells so small can't show whether they would separate. 6 more of this film's cells were dropped for beginning to crystallise. r²SCAN relaxed the cells to zero pressure, though a cube keeps a shear stress, mostly of 1 to 2 GPa, and aged them: it put a vacancy (neutral, and +2) or a proton at each O, or a hydride beside each metal atom, relaxed, undid that and relaxed again, and kept forms that were over 0.04 eV lower with no O–O or metal–metal bond. A wider search can still find lower ones. A sputtered or ALD film isn't made so, and its structure may differ.", "known_errors": "A random sample of defects was repeated, across some tens of amorphous oxides of In or Sn with various other cations. At the same structures, 55 r²SCAN barriers differed in VASP by 0.04 eV (root mean square; 5% of their mean). Against the RPA at the same structures, 227 barriers differed by 14% of their mean in r²SCAN, 8% in HSE06, 7% in DD-PBE0 and 18% in HISS (root mean squares). On average r²SCAN's were 7% lower, and HISS's 7% higher. The following tests are of the same methods in amorphous In–Ga–Zn oxides, and not in this film. At 34 sites r²SCAN's search was repeated with twice the effort and another seed. Of their 50 lowest barriers, 37 stayed within 0.05 eV. The rest moved by a median of 24%, and three several-fold, mostly as the defect began in another form. At the full cutoff and with opposite finite differences, 12 hops' r²SCAN prefactors moved by 0.08 of a decade (root mean square; 20%), but the harmonic approximation itself wasn't tested. Converged again in cells eight times as large, in r²SCAN at the lower cutoff, 61 barriers moved by 0.10 eV (root mean square; 12% of their mean), and most where the defect rearranges the film widely. Nine more had saddles whose filled level lay over r²SCAN's conduction edge or within 0.3 eV of it, and at least four of those ionised. Even with their electrons kept at the defect, the nine fell by 25% on average (17% in HSE06 at those structures), and two by over 75%. ", "lab_check": "Nothing that this method gives for defects in this film has been checked against measurements. Against six measured amorphous oxides with Sn or Mg, HSE06's gaps were on average 31% too narrow, and HISS's and DD-PBE0's 12 and 15% off (root mean squares). What follows is of the same method in oxides of In, Ga and Zn alone. We found no measured barrier or rate that is known to be this defect's, so these values are unchecked. Models of films' anneals and transistors' drift that were built on like calculations have missed their tests against measurements.", "cell": {"atoms": "In54 Sn6 O93", "side_Å": 12.61, "film's_density_g/cm³": 6.94}, "site": "cell 4, site 110 (In3Sn), an O that was chosen at random, apart from its cell's others", "charges": [{"charge": "+2", "start": {"vacant_O_site_in_the_perfect_film,_which_isn't_the_chosen_one": {"its_metals_(and_how_many_O_each_has)": "In at 2.15 Å (6 O), In at 2.21 Å (5 O), In at 2.22 Å (6 O), In at 2.24 Å (6 O)", "Bader_charge_e": -1.28, "electron's_potential_energy_over_the_mean_at_O_eV": -0.02}}, "search": "19 relaxations at neighbouring places, 31 NEBs and 34 saddles", "hops": [{"hop": "the vacancy moves", "saddles_on_the_way": 1, "film's_change": {"furthest_move": "O by 2.09 Å", "move_over_0.5_Å": "3 O", "bonds_broken": "4 In–O and 1 Sn–O", "bonds_made": "4 In–O"}, "saddle": {"its_unstable_mode_moves_most": "O", "moving_O's_metals": "In at 2.06 Å (5 O), In at 2.06 Å (5 O)", "atoms_within_3.5_Å_of_the_moving_O_xyz": "O 0.00 0.00 0.00; In -1.79 -0.55 -0.84; In 1.78 -0.95 0.42; In -0.70 1.30 2.49; O 1.27 0.77 2.52; O 2.76 0.98 -0.07; O -1.92 1.99 1.01; In -0.88 2.74 -0.63; O -1.93 1.34 -1.95; O -1.81 -2.63 -0.04; Sn 2.11 1.29 -2.05; O 1.57 -2.64 -1.05; O -1.32 -1.30 -2.82; O 0.73 0.45 -3.27; In 0.83 -1.74 -2.91", "imaginary_wavenumber_cm⁻¹": 73}, "end": {"metals_about_the_emptied_site": "In3Sn"}, "end_over_the_start_eV": {"r²SCAN": 0.23, "HSE06": 0.25, "DD-PBE0": 0.25, "HISS": 0.29, "HSE06, relaxed": 0.27}, "barrier_eV": {"r²SCAN": 0.42, "HSE06": 0.44, "DD-PBE0": 0.43, "HISS": 0.48, "HSE06, relaxed": 0.44}, "barrier's_range_across_methods": {"eV": 0.06, "percent_of_their_mean": 13}, "zero-point_change_eV": 0.0, "rates": {"100 °C": {"prefactor_THz": 3.3, "log10_of_the_rate_per_second": {"r²SCAN": 6.9, "HSE06": 6.6, "DD-PBE0": 6.7, "HISS": 6.1, "HSE06, relaxed": 6.6}, "range_in_decades": 0.8}, "250 °C": {"prefactor_THz": 3.4, "log10_of_the_rate_per_second": {"r²SCAN": 8.5, "HSE06": 8.3, "DD-PBE0": 8.3, "HISS": 7.9, "HSE06, relaxed": 8.3}, "range_in_decades": 0.6}, "400 °C": {"prefactor_THz": 3.4, "log10_of_the_rate_per_second": {"r²SCAN": 9.4, "HSE06": 9.3, "DD-PBE0": 9.3, "HISS": 9.0, "HSE06, relaxed": 9.2}, "range_in_decades": 0.4}}}, {"hop": "the vacancy moves", "saddles_on_the_way": 2, "film's_change": {"furthest_move": "O by 2.69 Å", "move_over_0.5_Å": "5 O and 1 In", "bonds_broken": "8 In–O", "bonds_made": "12 In–O"}, "saddle": {"its_unstable_mode_moves_most": "O", "moving_O's_metals": "In at 2.03 Å (4 O), In at 2.08 Å (6 O), In at 2.29 Å (5 O)", "atoms_within_3.5_Å_of_the_moving_O_xyz": "O 0.00 0.00 0.00; In 0.84 1.84 0.16; In -0.11 -2.06 -0.19; In -2.04 0.38 0.96; O -2.24 -1.24 -0.34; O -0.13 2.14 -1.65; O -0.81 0.91 2.50; O 0.51 -2.22 1.87; In -0.21 0.26 -2.93; O 2.82 1.28 0.24; O -0.23 -2.05 -2.37; In 0.51 -0.56 3.23", "imaginary_wavenumber_cm⁻¹": 100}, "end": {"metals_about_the_emptied_site": "In4"}, "end_over_the_start_eV": {"r²SCAN": -0.88, "HSE06": -0.63, "DD-PBE0": -0.65, "HISS": -0.39, "HSE06, relaxed": -0.61}, "barrier_eV": {"r²SCAN": 0.61, "HSE06": 0.59, "DD-PBE0": 0.59, "HISS": 0.63, "HSE06, relaxed": 0.61}, "barrier's_range_across_methods": {"eV": 0.04, "percent_of_their_mean": 7}, "zero-point_change_eV": 0.0, "rates": {"100 °C": {"prefactor_THz": 2.8, "log10_of_the_rate_per_second": {"r²SCAN": 4.2, "HSE06": 4.5, "DD-PBE0": 4.5, "HISS": 4.0, "HSE06, relaxed": 4.2}, "range_in_decades": 0.5}, "250 °C": {"prefactor_THz": 3.0, "log10_of_the_rate_per_second": {"r²SCAN": 6.6, "HSE06": 6.8, "DD-PBE0": 6.8, "HISS": 6.4, "HSE06, relaxed": 6.6}, "range_in_decades": 0.4}, "400 °C": {"prefactor_THz": 3.0, "log10_of_the_rate_per_second": {"r²SCAN": 7.9, "HSE06": 8.1, "DD-PBE0": 8.1, "HISS": 7.8, "HSE06, relaxed": 7.9}, "range_in_decades": 0.3}}}, {"hop": "the vacancy moves", "saddles_on_the_way": 2, "film's_change": {"furthest_move": "O by 2.93 Å", "move_over_0.5_Å": "4 O", "bonds_broken": "8 In–O", "bonds_made": "6 In–O"}, "saddle": {"its_unstable_mode_moves_most": "O", "moving_O's_metals": "In at 2.06 Å (5 O), In at 2.14 Å (5 O), In at 2.47 Å (7 O)", "atoms_within_3.5_Å_of_the_moving_O_xyz": "O 0.00 0.00 0.00; In 0.77 -1.89 0.25; In -1.09 0.87 1.63; In 0.65 0.47 -2.33; O 0.96 2.30 -1.12; O 0.72 -1.80 -1.98; O -1.55 0.61 -2.44; O 0.83 1.51 2.41; O -2.79 -0.20 0.99; In -2.69 -0.70 -1.18; In 1.77 2.34 0.75; O 1.12 -1.85 2.30; O -1.09 -3.04 0.26; O -2.14 2.41 0.47", "imaginary_wavenumber_cm⁻¹": 81}, "end": {"metals_about_the_emptied_site": "In4"}, "end_over_the_start_eV": {"r²SCAN": -0.01, "HSE06": -0.04, "DD-PBE0": -0.04, "HISS": -0.07}, "barrier_eV": {"r²SCAN": 0.71, "HSE06": 0.61, "DD-PBE0": 0.62, "HISS": 0.57, "HSE06, relaxed": 0.65}, "barrier's_range_across_methods": {"eV": 0.14, "percent_of_their_mean": 22}, "zero-point_change_eV": 0.04, "rates": {"100 °C": {"prefactor_THz": 0.22, "log10_of_the_rate_per_second": {"r²SCAN": 1.8, "HSE06": 3.0, "DD-PBE0": 2.9, "HISS": 3.7, "HSE06, relaxed": 2.6}, "range_in_decades": 1.9}, "250 °C": {"prefactor_THz": 0.26, "log10_of_the_rate_per_second": {"r²SCAN": 4.6, "HSE06": 5.5, "DD-PBE0": 5.4, "HISS": 5.9, "HSE06, relaxed": 5.2}, "range_in_decades": 1.3}, "400 °C": {"prefactor_THz": 0.28, "log10_of_the_rate_per_second": {"r²SCAN": 6.2, "HSE06": 6.8, "DD-PBE0": 6.8, "HISS": 7.2, "HSE06, relaxed": 6.6}, "range_in_decades": 1.0}}, "notes": ["At the end, relaxing in HSE06 led to another structure, with a move of 0.5 Å, so that has no value."]}]}, {"charge": "0", "start": {"vacant_O_site_in_the_perfect_film": {"its_metals_(and_how_many_O_each_has)": "Sn at 2.10 Å (6 O), In at 2.10 Å (5 O), In at 2.21 Å (6 O), In at 2.34 Å (6 O)", "Bader_charge_e": -1.29, "electron's_potential_energy_over_the_mean_at_O_eV": -0.79}, "trapped_electrons": {"of_the_highest_filled_level": "In with 3 O has 19% (and gains 0.60 e), Sn with 5 O has 12% (and gains 0.52 e)", "closest_of_those_metals": "In–Sn at 3.18 Å, against 3.76 in the perfect film"}}, "search": "13 relaxations at neighbouring places, 15 NEBs and 15 saddles", "ionising": "It can give electrons to the conduction band. In r²SCAN the lowest such way found has its top 0.66 eV over the start. That is only an upper bound, and has no rate, since the band lies well over its true edge at this k-point. That way is lower than any hop that was found at this charge, so in r²SCAN it would probably ionise first.", "hops": [{"hop": "the vacancy moves", "saddles_on_the_way": 3, "at_the_highest": "a rearrangement on the way", "film's_change": {"furthest_move": "O by 2.03 Å", "move_over_0.5_Å": "7 O and 2 In", "bonds_broken": "9 In–O and 1 Sn–O", "bonds_made": "7 In–O and 1 Sn–O"}, "saddle": {"its_unstable_mode_moves_most": "O", "moving_O's_metals": "Sn at 1.89 Å (5 O), In at 2.05 Å (6 O)", "atoms_within_3.5_Å_of_the_moving_O_xyz": "O 0.00 0.00 0.00; Sn 1.70 0.72 -0.42; In -1.62 -0.09 1.25; O -2.00 -1.69 -0.16; O 1.67 -0.78 -2.18; O -2.53 1.41 -0.09; O 2.82 -0.58 0.51; O 1.56 2.27 1.06; O 0.20 -0.58 2.93; In 1.60 -1.75 1.91; In -1.42 2.15 -1.76; O -1.36 1.72 2.38; O -1.40 0.26 -2.92; In 0.72 1.54 2.96", "imaginary_wavenumber_cm⁻¹": 134}, "end": {"trapped_electrons": {"of_the_highest_filled_level": "In with 3 O has 24% (and gains 0.79 e), In with 5 O has 8% (and gains 0.18 e)", "closest_of_those_metals": "In–In at 3.03 Å, against 3.92 in the perfect film"}, "metals_about_the_emptied_site": "In3"}, "end_over_the_start_eV": {"r²SCAN": 0.45, "HSE06": 0.27, "DD-PBE0": 0.28, "HISS": 0.15}, "barrier_eV": {"r²SCAN": 0.76, "HSE06": 0.52, "DD-PBE0": 0.52, "HISS": 0.28, "HSE06, relaxed": 0.5}, "barrier's_range_across_methods": {"eV": 0.48, "percent_of_their_mean": 92}, "zero-point_change_eV": 0.06, "other_saddles_that_slow_it": [{"over_r²SCAN's_highest_eV": {"r²SCAN": -0.27, "HSE06": -0.06, "DD-PBE0": -0.06, "HISS": 0.16}, "imaginary_wavenumber_cm⁻¹": 58, "zero-point_change_eV": 0.01, "prefactor_THz": {"100 °C": 1.4, "250 °C": 1.5, "400 °C": 1.5}}], "rates": {"100 °C": {"prefactor_THz": 0.084, "log10_of_the_rate_per_second": {"r²SCAN": 0.6, "HSE06": 3.9, "DD-PBE0": 3.9, "HISS": 6.1, "HSE06, relaxed": 4.2}, "range_in_decades": 5.4}, "250 °C": {"prefactor_THz": 0.12, "log10_of_the_rate_per_second": {"r²SCAN": 3.7, "HSE06": 6.1, "DD-PBE0": 6.0, "HISS": 7.7, "HSE06, relaxed": 6.3}, "range_in_decades": 4.0}, "400 °C": {"prefactor_THz": 0.13, "log10_of_the_rate_per_second": {"r²SCAN": 5.4, "HSE06": 7.2, "DD-PBE0": 7.2, "HISS": 8.6, "HSE06, relaxed": 7.4}, "range_in_decades": 3.2}}, "notes": ["At the end, in r²SCAN, the highest filled level lies over the conduction edge or within 0.3 eV of it, so in a larger cell the band may take its electrons.", "At the end, relaxing in HSE06 led to another structure, with a move of 0.8 Å, so that has no value.", "Its rates count the other saddle given too, while the barrier and the prefactor beside them are those of r²SCAN's highest alone. A height over it is from single points at both saddles, as the search left them, with spin tested only at a narrow gap. Relaxed HSE06 takes HSE06's."]}], "notes": ["The search went on past any minimum in which its electrons stayed on the same two metals, or in the same lone pair of a Sn, Sb or Ge, and counted that as its own site."]}], "note_on_the_runs": "A run of rough relaxations has up to four, with the time of all and the steps of the longest.", "run_times": ["rough r²SCAN relaxations of a search, in our DFT code, 10 runs (152 atoms): 147 to 843 s each on 4 vCPUs (AMD EPYC, Intel Xeon).", "rough r²SCAN bands, with their saddles and descents, in our DFT code, 46 runs (152 atoms): 113 to 4,266 s each on 4 vCPUs (AMD EPYC, Intel Xeon).", "r²SCAN saddle search and single point, in our DFT code, 6 runs (152 atoms): 268 to 883 s each on 8 vCPUs (Intel Xeon).", "single points in HSE06, DD-PBE0, HISS, with the search for lower states, in our DFT code, 8 runs (152 atoms): 38 to 78 s each on one H100.", "HSE06 saddle search and single point, in our DFT code, 4 runs (152 atoms): 29 to 33 s each on one H100.", "r²SCAN relaxation and single point, in our DFT code, 4 runs (152 atoms): 131 to 573 s each on 8 vCPUs (AMD EPYC, Intel Xeon).", "HSE06 relaxation and single point, in our DFT code, 4 runs (152 atoms): 23 to 39 s each on one H100.", "the whole cell's rough r²SCAN force constants, by finite differences, in our DFT code, 9 runs (152 atoms): 145 to 197 s each on one H100.", "single points in r²SCAN, HSE06, DD-PBE0, HISS, with the search for lower states, in our DFT code, 6 runs (152 atoms): 37 to 117 s each on one H100."]}